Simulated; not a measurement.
{"formula": "Sc2Pt2Ge3", "space_group": "Cmcm", "property": "orbital make-up of the electronic states", "method": {"name": "r²SCAN, with Löwdin's projections of the states", "program": "our DFT code", "known_error": "In our tests on 61 crystals, our DFT code and VASP agreed within 0.05 eV on a centre and 1 point on a share nine times in ten, but another choice of orbitals often changes a share by 10 to 60% of itself, and typically moves a centre by 0.1 eV, or by 0.3 for an early metal's d and 0.7 for a metal's p."}, "notes": ["Our DFT code projects the states on free atoms' orbitals, made orthogonal by Löwdin's method, and our own script averages over energy, so counts and shares are approximate.", "A shell's centre is the mean energy of the middle 80% of its filled states, over all its element's atoms, and its marks are the means around their 10% and 90% points. Its count includes its share of the bonds, so a formally empty shell has one too.", "Energies are from the Fermi level, and states are counted down to −12 eV, or −17 for Sc 3d, Ge 4s and Ge 4p. A shell may have gaps between its marks, so its centre is a mean and needn't be a level. Weight in a distant band can pull a mark far out, and the centre too.", "Densities of states are of both spins, and are converged to about 5%, except beside narrow peaks and in dips. Those at the Fermi level are averaged over about 0.1 eV, so beside a steep edge they take in its tail.", "The rest of the states lies in shells that aren't named, such as most elements' outer s, or in no orbital, as between the atoms. Most metals' empty p shells aren't projected on, so their neighbours' counts and shares take in part of that weight.", "The d shell of Sc is wide enough to take in part of the neighbours' states, so its weight in the filled states and at the Fermi level can be too high.", "These states are calculated without spin–orbit coupling, which would split Pt 5d."], "values": {"filled_shells": {"Sc 3d": {"electrons_per_atom": 1.9, "centre_eV": -2.32, "lower_mark_eV": -7.1, "upper_mark_eV": -0.3}, "Pt 5d": {"electrons_per_atom": 9.0, "centre_eV": -4.28, "lower_mark_eV": -6.4, "upper_mark_eV": -2.1}, "Ge 4s": {"electrons_per_atom": 1.4, "centre_eV": -9.88, "lower_mark_eV": -12.0, "upper_mark_eV": -3.8}, "Ge 4p": {"electrons_per_atom": 3.1, "centre_eV": -4.24, "lower_mark_eV": -8.0, "upper_mark_eV": -1.2}}, "states_at_the_fermi_level_per_eV_per_atom": 0.33, "mean_states_per_eV_per_atom_in_ranges_from_the_fermi_level": {"−1.5 to 0 eV": 0.37, "−0.3 to 0 eV": 0.33, "0 to 0.3 eV": 0.46, "0 to 1.5 eV": 0.51}, "shares_at_the_fermi_level_percent": {"Sc 3d": 47, "Ge 4p": 23, "Pt 5d": 20, "Ge 4s": 2, "the rest": 7}, "states_at_the_fermi_level_per_eV_per_atom_of_its_element": {"Sc 3d": 0.54, "Pt 5d": 0.23, "Ge 4s": 0.016, "Ge 4p": 0.18}}, "structure": {"cell": {"a": 4.038, "b": 17.59, "c": 6.949}, "sites": [["Sc", "4c", 0, 0.0521, 0.25], ["Sc", "4c", 0, 0.8463, 0.25], ["Pt", "8f", 0, 0.3071, 0.5444], ["Ge", "4c", 0, 0.2235, 0.25], ["Ge", "8f", 0, 0.4379, 0.0689]], "relaxed_in": "r²SCAN", "starting_structure": "a guess, made by putting other elements into a known structure and scaling its cell"}, "ground_state": {"method": "r²SCAN", "program": "our DFT code", "energy_above_hull_meV_per_atom": 159, "magnetic_order": "none"}, "notes_on_the_results": {"notes": ["Within 1.5 eV of the Fermi level the density of states, per eV and atom and averaged over about 0.1 eV, is highest (0.81) at the upper end of that range. Within 1.5 eV of the Fermi level it is lowest (0.28) at +0.55 eV."]}, "run_times": {"this_property": ["Our DFT code, r²SCAN single point with density of states (14 atoms, 405 k-points, 2,890-point k-mesh for the density of states): 2.5 min on 16 vCPUs (Intel Xeon)."]}}